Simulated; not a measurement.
{"material": "P6/mmm NbAu₂(10-10) on Fm-3m RbCl(100)", "family": "metals on semiconductors and insulators", "design": {"substrate": "RbCl", "film": "NbAu2", "fit": 1}, "method": "One abrupt interface between two stoichiometric slabs in vacuum, at 0 K, with the film strained to the substrate. Indices are on the axes of each space group's standard setting. Each crystal was relaxed beforehand in r²SCAN+rVV10 in VASP. The learned potential PET-MAD ranked its faces and endings, and with D3 chose the arrangement, and but for magnetic metals and some other magnets set the film's thinning and inner displacements and each slab's far face, which DFT holds as they are. r²SCAN+rVV10 in our DFT code (PAW, 480 eV, dipole correction) relaxed up to 6 Å on each side of the interface, and the same atoms of each slab alone, for up to three pairs of endings. The values are those of the pair with the highest work of separation less the cost of its two cuts, which is the potential's less what the bare slabs gain in DFT. Band edges are those of the unstrained bulk crystals in HSE06, plus any spin–orbit shift from r²SCAN in VASP, lined up by the atoms' potentials in each slab's middle, and followed to the interface along any field there.", "check_against_measurements": {"summary": "The barriers were compared with published measurements on 249 pairs, whatever face was measured and with a pair's two barriers related by its measured gap, and were 0.45 eV off for electrons and 0.53 for holes (root mean square), with the largest misses on wide gaps. Their differences between two substrates under one metal beat predicting none, though for electrons only narrowly without the gaps of over 5 eV, but those between two metals on one substrate didn't: they were 0.44 eV off against 0.38, though 70% of those measured at 0.2 eV or more had the right sign. The works were compared with those of 62 pairs, mostly from liquid drops on ceramics or glass and then raised by 28% (the median by which the solid metals' calculated surface energies exceed their liquids' measured surface tensions), and were 0.76 J/m² too high on average, most of all on nitrides, SiC and diamond, and their differences were worse than predicting none (1.04 against 0.54 J/m²). The dipole is unchecked. Where two metals' barriers were calculated to differ by 0.65 eV or more, the measured difference was typically a third of that, so a ranking of metals is the calculation's, and may not hold in real contacts. The 25 electron barriers that were calculated at 0.6 eV or less, with 1.5 eV or more for holes, were 0.5 eV too low on average. About a fifth of the library was added after this comparison: most of its magnets, ordered alloys and semimetals, every crystal of over 24 atoms, and those with Pr, Nd or a noble gas. Eleven electron barriers with those metals, seven of them Cr's, were then 0.77 eV off, or 0.43 without Cr on BN, which was 2.2 eV too low. Three more were stopped unfinished.", "properties": {"electron barrier": {"bar": "missed, with an error in a change of substrate of 0.63 eV, against a bar of 0.40 and 1.31 for predicting no change", "least_change_taken_as_resolved": "0.65 eV"}, "hole barrier": {"bar": "missed, with an error in a change of substrate of 0.80 eV, against a bar of 0.40 and 1.71 for predicting no change", "least_change_taken_as_resolved": "0.8 eV"}}, "failed": {"a barrier's change between two metals on one substrate": "an error of 0.44 eV, against a bar of 0.40 and 0.38 for predicting no change", "work of separation": "an error in a change of 1.04 J/m², against a bar of 0.45 and 0.54 for predicting no change"}}, "known_limit": "Against measurements of liquid metals on crystals with a gap, this method's works of separation did worse than predicting no change. They are those of ideal, clean faces, and can be many times the measured ones, above all on diamond, SiC and nitrides. Our DFT code often warns that a k-mesh, which is shifted off Γ, lacks the crystal's symmetry. For 107 bulk crystals with that warning, the HSE06 gaps were within 0.1 eV of VASP's. Its effect on the slabs is untested.", "warnings": ["Nothing tests how far the two crystals would react in time, or whether this interface could be grown. Other faces, endings or oxygen contents can give very different values."], "substrate": {"formula": "RbCl", "space_group": "Fm-3m", "lattice_lengths_A": [6.553, 6.553, 6.553], "face": "(100)", "cells_in_the_ending": 1, "outer_planes_before_relaxing": "RbCl, RbCl at 3.3 Å", "on_the_relaxed_bare_face": "each element's outermost atom lies at a depth of 0.0 Å for Cl and 0.0 Å for Rb", "hse06_gap_eV": 6.29, "r2scan_rvv10_gap_without_spin_orbit_coupling_eV": 5.52, "spin_orbit_coupling_included": true, "bare_ionisation_energy_eV": 6.95, "bare_electron_affinity_eV": 0.65}, "film": {"formula": "NbAu2", "space_group": "P6/mmm", "lattice_lengths_A": [4.65, 4.65, 2.733], "face": "(10-10)", "cells_in_the_ending": 1, "outer_planes_before_relaxing": "Nb, Au at 1.3 Å, Au at 2.7 Å", "on_the_relaxed_bare_face": "each element's outermost atom lies at a depth of 0.0 Å for Nb and 0.9 Å for Au", "note": "The lattice lengths are the unstrained crystal's, and the bare levels the strained film's.", "bare_work_function_eV": 4.08}, "fit": "5 cells of NbAu₂(10-10) on 3 of RbCl(100), with [1-210] along [011], in 64.4 Å² and 81 atoms; the film is strained by +1.7% and −0.4% in the plane and −0.2% along its normal", "values": {"electron_barrier_eV": 0.6, "hole_barrier_eV": 5.69, "work_of_separation_J_per_m2": 0.94, "shortest_distance_across_A": 2.63, "interface_dipole_eV": 2.82}, "standard_errors": {}, "definitions": {"electron_barrier_eV": "The substrate's conduction edge less the Fermi level.", "hole_barrier_eV": "The Fermi level less the substrate's valence edge.", "work_of_separation_J_per_m2": "The energy to part the interface into two relaxed slabs, with the film still strained.", "shortest_distance_across_A": "The shortest distance between an atom of the substrate and one of the film.", "interface_dipole_eV": "How far joining raises the film's levels against the substrate's, from where a common vacuum level puts them."}, "search": ["the learned potential PET-MAD, with D3's dispersion, relaxed 30 placings of 3 pairs of endings, and has a work of separation of 0.99 J/m² for this one", "RbCl ends, before relaxing and in one cell of its face, in RbCl, RbCl at 3.3 Å", "NbAu₂ ends, before relaxing and in one cell of its face, in Nb, Au at 1.3 Å, Au at 2.7 Å"], "other_endings": ["in the same DFT with NbAu₂ ending in Au, Nb at 1.3 Å, Au at 2.7 Å, which ranks 0.22 J/m² behind: electron barrier 2.81 eV, hole barrier 3.48 eV, dipole +1.91 eV and work of separation 0.57 J/m², with a bare work function of 5.37 eV for NbAu₂ and Au–Cl nearest across (its joined cell's furthest atom, of Au, moved 0.93 Å)", "in the same DFT with NbAu₂ ending in Au, Au at 1.3 Å, Nb at 2.7 Å, which ranks 0.28 J/m² behind: electron barrier 2.35 eV, hole barrier 3.94 eV, dipole +1.20 eV and work of separation 0.68 J/m², with a bare work function of 4.21 eV for NbAu₂ and Au–Cl nearest across (its joined cell's furthest atom, of Au, moved 1.41 Å; less sure, for a rearranged joined cell and a rearranged bare slab)"], "bonding": "shortest distance across 2.63 Å (Nb–Cl, the film's atom first); contacts within 1.17 times their covalent radii and 0.7 Å of both atoms' shortest: Nb–Cl 6.2 per nm² at 2.63–2.68 Å, Au–Rb 6.2 per nm² at 3.64–3.83 Å, Nb–Rb 3.1 per nm² at 3.67 Å", "structure": {"cell_A": [[4.634, 0.0, 0.0], [0.0, 13.902, 0.0], [0.0, 0.0, 43.2]], "symbols": "Rb Cl Rb Cl Rb Cl Rb Cl Rb Cl Rb Cl Rb Cl Rb Cl Rb Cl Rb Cl Rb Cl Rb Cl Rb Cl Rb Cl Rb Cl Rb Cl Rb Cl Rb Cl Au Au Nb Au Au Nb Au Au Nb Au Au Nb Au Au Nb Au Au Nb Au Au Nb Au Au Nb Au Au Nb Au Au Nb Au Au Nb Au Au Nb Au Au Nb Au Au Nb Au Au Nb", "substrate_atoms": 36, "positions_from_the_learned_potential_A": [[2.31, 2.32, 6.82], [4.63, 0.0, 6.82], [0.01, 0.01, 10.08], [2.32, 2.32, 10.07], [2.32, 2.32, 13.36], [0.0, 0.0, 13.36], [0.0, 0.0, 16.64], [2.32, 2.32, 16.64], [2.3, 2.32, 19.87], [4.61, 13.87, 19.96], [4.58, 13.83, 23.15], [2.26, 2.19, 23.27], [2.31, 6.95, 6.82], [4.63, 4.64, 6.82], [0.01, 4.64, 10.08], [2.32, 6.96, 10.07], [2.32, 6.95, 13.36], [0.0, 4.63, 13.36], [0.0, 4.63, 16.64], [2.32, 6.95, 16.64], [2.3, 6.94, 19.87], [4.61, 4.63, 20.03], [4.58, 4.6, 23.27], [2.26, 7.04, 23.27], [2.31, 11.59, 6.82], [4.63, 9.27, 6.82], [0.01, 9.28, 10.08], [2.32, 11.59, 10.07], [2.32, 11.58, 13.36], [0.0, 9.27, 13.36], [0.0, 9.27, 16.64], [2.32, 11.58, 16.64], [2.3, 11.58, 19.83], [4.61, 9.3, 19.96], [4.58, 9.28, 23.15], [2.27, 11.56, 23.72], [2.26, 0.47, 36.38], [4.58, 0.47, 35.02], [2.26, 12.98, 33.74], [4.58, 0.46, 32.36], [2.26, 0.46, 31.08], [4.57, 12.95, 29.72], [2.26, 0.44, 28.41], [4.57, 0.45, 26.77], [2.26, 13.02, 26.01], [2.26, 3.25, 36.38], [4.58, 3.25, 35.02], [2.26, 1.85, 33.74], [4.58, 3.24, 32.36], [2.26, 3.24, 31.08], [4.57, 1.86, 29.74], [2.26, 3.19, 28.43], [4.57, 3.2, 26.77], [2.25, 1.8, 25.82], [2.26, 6.03, 36.38], [4.58, 6.03, 35.02], [2.26, 4.64, 33.74], [4.58, 6.02, 32.36], [2.26, 6.02, 31.08], [4.57, 4.62, 29.7], [2.26, 6.04, 28.43], [4.57, 6.02, 26.77], [2.25, 4.61, 26.17], [2.26, 8.81, 36.38], [4.58, 8.81, 35.02], [2.26, 7.42, 33.74], [4.58, 8.8, 32.36], [2.26, 8.81, 31.08], [4.57, 7.39, 29.74], [2.26, 8.78, 28.41], [4.58, 8.77, 26.76], [2.26, 7.41, 25.82], [2.26, 11.59, 36.38], [4.58, 11.59, 35.02], [2.26, 10.2, 33.74], [4.58, 11.58, 32.36], [2.26, 11.59, 31.08], [4.58, 10.2, 29.72], [2.26, 11.56, 28.41], [4.58, 11.56, 26.8], [2.26, 10.11, 26.01]], "relaxed_positions_A": [[2.31, 2.32, 6.82], [4.63, 0.0, 6.82], [0.01, 0.01, 10.08], [2.32, 2.32, 10.07], [2.32, 2.32, 13.36], [0.0, 0.0, 13.36], [0.0, 0.0, 16.64], [2.32, 2.32, 16.64], [2.3, 2.31, 19.92], [4.61, 13.86, 19.89], [4.58, 13.85, 23.17], [2.27, 2.15, 23.15], [2.31, 6.95, 6.82], [4.63, 4.64, 6.82], [0.01, 4.64, 10.08], [2.32, 6.96, 10.07], [2.32, 6.95, 13.36], [0.0, 4.63, 13.36], [0.0, 4.63, 16.64], [2.32, 6.95, 16.64], [2.3, 6.94, 19.92], [4.61, 4.63, 19.91], [4.58, 4.62, 23.25], [2.27, 7.09, 23.15], [2.31, 11.59, 6.82], [4.63, 9.27, 6.82], [0.01, 9.28, 10.08], [2.32, 11.59, 10.07], [2.32, 11.58, 13.36], [0.0, 9.27, 13.36], [0.0, 9.27, 16.64], [2.32, 11.58, 16.64], [2.29, 11.58, 19.93], [4.61, 9.3, 19.89], [4.58, 9.29, 23.17], [2.27, 11.57, 23.69], [2.26, 0.46, 36.37], [4.58, 0.45, 35.01], [2.27, 12.96, 33.73], [4.58, 0.44, 32.34], [2.26, 0.45, 31.06], [4.58, 12.96, 29.67], [2.26, 0.44, 28.37], [4.58, 0.45, 26.77], [2.26, 12.97, 25.98], [2.26, 3.24, 36.37], [4.58, 3.23, 35.01], [2.27, 1.84, 33.73], [4.58, 3.22, 32.34], [2.26, 3.23, 31.06], [4.58, 1.84, 29.67], [2.26, 3.21, 28.41], [4.58, 3.21, 26.81], [2.26, 1.89, 25.78], [2.26, 6.02, 36.37], [4.58, 6.01, 35.01], [2.27, 4.62, 33.73], [4.58, 6.0, 32.34], [2.26, 6.01, 31.06], [4.58, 4.62, 29.66], [2.26, 6.03, 28.41], [4.58, 6.03, 26.81], [2.26, 4.62, 26.1], [2.26, 8.8, 36.37], [4.58, 8.79, 35.01], [2.27, 7.4, 33.73], [4.58, 8.78, 32.34], [2.26, 8.79, 31.06], [4.58, 7.39, 29.67], [2.26, 8.79, 28.37], [4.58, 8.78, 26.77], [2.26, 7.34, 25.78], [2.26, 11.58, 36.37], [4.58, 11.57, 35.01], [2.27, 10.18, 33.73], [4.58, 11.57, 32.34], [2.26, 11.57, 31.06], [4.58, 10.17, 29.67], [2.26, 11.57, 28.41], [4.58, 11.57, 26.83], [2.26, 10.17, 25.98]], "largest_force_eV_per_A": 0.071}, "run_times": ["structure search with the learned potential PET-MAD and D3 (81 atoms): 166 s on 16 vCPUs (AMD EPYC).", "r²SCAN+rVV10 potentials and edges of a bulk crystal in our DFT code (2 atoms): 4 s on 16 vCPUs (AMD EPYC).", "HSE06 band edges of a bulk crystal in our DFT code (2 atoms): 5 s on 16 vCPUs (AMD EPYC).", "r²SCAN+rVV10 relaxation of a slab in our DFT code, 7 runs (36 to 81 atoms): 41 to 380 s each on 16 vCPUs (AMD EPYC).", "r²SCAN+rVV10 single point of a slab in our DFT code, 7 runs (36 to 81 atoms): 20 to 227 s each on 16 vCPUs (AMD EPYC)."]}